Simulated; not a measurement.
{"series": "Local modes of B_Si–Mg_Si in 4H-SiC, by charge", "what_changes": "the charge", "about": "These values are gathered from the members' own records, and the series may have further members that aren't given here. A pair of members is compared in the methods that have both. The methods disagree on it if two put it in opposite orders, each by more than any stated margin, and it's otherwise too close to tell if one is within that margin. Signs are counted likewise. A percentage is null where the mean size is within the margin. Agreement between methods doesn't show that they're right.", "quantities": [{"quantity": "the harmonic wavenumber of the highest local vibrational mode of the defect's light atoms and their neighbours, in cm⁻¹", "methods_and_checks": ["Plane-wave PAW DFT in VASP, by finite displacements, in cells of 64 to 224 sites. Each method relaxes the defect itself, on one fixed lattice. A mode counts as local only outside the host's phonon bands, so a defect with none may still vibrate faster than one whose mode lies in a gap between them. Another method's value is for the mode that is highest in r²SCAN, though it may not be that method's own highest. It's r²SCAN's value times their ratio, which may be from a smaller cell or fewer k-points. A small v is a vacancy. For modes of heavier atoms, r²SCAN passed a check against 45 measured lines in semiconductors, with none in an oxide. It found no mode for one. Its harmonic values of the rest were 2.0% off on average and 9% at worst, and its changes between defects in one host were 8% off, with the right sign in 269 of the 270 that were over 3%. HSE06 was about 2% off, and PBEsol and RPBE 3 to 4% too low."], "members": [{"member": "-2", "note": "In r²SCAN it lies in the gap between the host's phonon bands, from 627 to 740 cm⁻¹. It's mostly a motion of the atoms about the light ones.", "r²SCAN": 702.0, "HSE06": 717.0, "PBEsol": 706.0, "RPBE": 710.0}, {"member": "-1", "note": "In r²SCAN it lies in the gap between the host's phonon bands, from 627 to 740 cm⁻¹. It's mostly a motion of the atoms about the light ones. Its spin is undecided.", "r²SCAN": 706.0, "HSE06": 720.0, "PBEsol": 711.0, "RPBE": 714.0}, {"member": "0", "note": "In r²SCAN it lies in the gap between the host's phonon bands, from 627 to 740 cm⁻¹. It's mostly a motion of the atoms about the light ones. Its spin is undecided.", "r²SCAN": 702.0, "HSE06": 720.0, "PBEsol": 703.0, "RPBE": 708.0}], "agreement": {"margin": 10.0, "all methods": {"on_each_member's_sign": {"agree": 3, "disagree": 0}, "on_each_pair's_order": {"agree": 0, "disagree": 0, "too_close_to_tell": 3}}, "HSE06 against r²SCAN": {"on_each_member's_sign": {"agree": 3, "disagree": 0}, "on_each_pair's_order": {"agree": 0, "disagree": 0, "too_close_to_tell": 3}, "mean_difference": 15.7, "mean_absolute_difference_as_percent_of_the_mean_size": 2.2, "mean_absolute_difference_in_changes_between_members_as_percent_of_their_mean_size": null}, "PBEsol against r²SCAN": {"on_each_member's_sign": {"agree": 3, "disagree": 0}, "on_each_pair's_order": {"agree": 0, "disagree": 0, "too_close_to_tell": 3}, "mean_difference": 3.33, "mean_absolute_difference_as_percent_of_the_mean_size": 0.5, "mean_absolute_difference_in_changes_between_members_as_percent_of_their_mean_size": null}, "RPBE against r²SCAN": {"on_each_member's_sign": {"agree": 3, "disagree": 0}, "on_each_pair's_order": {"agree": 0, "disagree": 0, "too_close_to_tell": 3}, "mean_difference": 7.33, "mean_absolute_difference_as_percent_of_the_mean_size": 1.0, "mean_absolute_difference_in_changes_between_members_as_percent_of_their_mean_size": null}}}]}